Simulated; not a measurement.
{"material": "I4mm Pb₂ZrTiO₆(100) [perovskite (110)] on P-4m2 Si₃Ge(210) [diamond structure (310)]", "family": "junctions of semiconductors and insulators", "design": {"substrate": "Si3Ge", "film": "Pb2ZrTiO6", "fit": 1}, "method": "One abrupt interface between two stoichiometric slabs in vacuum, at 0 K, with the film strained to the substrate. Indices are on the axes of each space group's standard setting. Each crystal was relaxed beforehand in r²SCAN+rVV10 in VASP. The learned potential PET-MAD ranked its faces and endings, and with D3 chose the arrangement, and but for magnetic metals and some other magnets set the film's thinning and inner displacements and each slab's far face, which DFT holds as they are. r²SCAN+rVV10 in our DFT code (PAW, 480 eV, dipole correction) relaxed up to 6 Å on each side of the interface, and the same atoms of each slab alone, for up to three pairs of endings. The values are those of the pair with the highest work of separation less the cost of its two cuts, which is the potential's less what the bare slabs gain in DFT. That pair's bare film is then compared, by its shape, with a table, made once beforehand, of the substrates that this library's calculations relaxed for the same cut of its face. Here the most like of them lies clearly above the lowest in a cell that tiles this one, of those with no more paired anions. So the film is also started from that lowest slab, strained to fit, and relaxed and run in the same way as the search's. It ends 0.14 J/m² lower, so the work of separation, the film's bare levels and the dipole are that film's. The field that carries the film's band edges to the interface in the joined cell is still fitted with the search's own film. Band edges are those of the unstrained bulk crystals in HSE06, plus any spin–orbit shift, lined up by the atoms' potentials in each slab's middle, and followed to the interface along any field there. The spin–orbit shifts of Pb₂ZrTiO₆ are HSE06's own, on that build. They're how far the whole zone's edges move, against the mean potential, when the coupling is turned on. The spin–orbit shifts of Si₃Ge are from r²SCAN in VASP.", "check_against_measurements": {"summary": "The valence offsets were compared with published measurements on 103 pairs, whatever face was measured, and the conduction offsets on 40, many of them derived from measured gaps. They were 0.91 and 0.93 eV off (root mean square). Half of the valence offsets were within 0.38 eV, but 19 missed by over 1 eV, and the worst by 3.9 eV. Sorted afterwards, those with a face that is said to be made neutral by a partly filled plane, or with a warning of a field, did no better than predicting no change, and those with a gap of over 6 eV were about 1.2 eV off. The work and the dipole are unchecked. About a fifth of the library was added after this comparison: most of its magnets, ordered alloys and semimetals, every crystal of over 24 atoms, and those with Pr, Nd or a noble gas.", "properties": {"valence offset": {"bar": "missed, with a mean error in a change of 0.92 eV, against a bar of 0.35 and 1.76 for predicting no change", "least_change_taken_as_resolved": "0.95 eV"}, "conduction offset": {"bar": "missed, with a mean error in a change of 0.70 eV, against a bar of 0.35 and 1.42 for predicting no change", "least_change_taken_as_resolved": "0.95 eV"}}}, "known_limit": "Our DFT code often warns that a k-mesh, which is shifted off Γ, lacks the crystal's symmetry. For 107 bulk crystals with that warning, the HSE06 gaps were within 0.1 eV of VASP's. Its effect on the slabs is untested.", "warnings": ["Under this face, Si₃Ge's ordered cell has planes with unlike shares of Si and Ge, where a random alloy's are alike. So its bare levels and the values belong to this ordering and ending, and needn't be the alloy's.", "Si₃Ge is a small ordered cell, which stands for a crystal whose mixed atoms are usually disordered. Its gap and band edges may differ from a random one's by a few tenths of an eV.", "Pb₂ZrTiO₆ is a small ordered cell, which stands for a crystal whose mixed atoms are usually disordered. Its gap and band edges may differ from a random one's by a few tenths of an eV.", "Nothing tests how far the two crystals would react in time, or whether this interface could be grown. Other faces, endings or oxygen contents can give very different values."], "caution": "Some of these results are doubtful; see the notes after them.", "substrate": {"formula": "Si3Ge", "space_group": "P-4m2", "lattice_lengths_A": [3.868, 3.868, 5.496], "face": "(210)", "cells_in_the_ending": 1, "outer_planes_before_relaxing": "Si, SiGe at 0.9 Å, Si₂ at 1.7 Å, SiGe at 2.6 Å (the cut goes through a plane of Si₂, and leaves it partly filled, with Si)", "on_the_relaxed_bare_face": "each element's outermost atom lies at a depth of 0.0 Å for Ge and 0.2 Å for Si", "hse06_gap_eV": 0.82, "r2scan_rvv10_gap_without_spin_orbit_coupling_eV": 0.47, "spin_orbit_coupling_included": true, "bare_ionisation_energy_eV": 5.24, "bare_electron_affinity_eV": 4.42}, "film": {"formula": "Pb2ZrTiO6", "space_group": "I4mm", "lattice_lengths_A": [5.683, 5.683, 8.287], "face": "(100)", "cells_in_the_ending": 1, "outer_planes_before_relaxing": "O₂, Pb₂ZrTiO₂ at 1.5 Å, O₄ at 2.9 Å (the cut goes through a plane of O₄, and leaves it partly filled, with O₂)", "on_the_relaxed_bare_face": "each element's outermost atom lies at a depth of 0.0 Å for Pb, 0.7 Å for O, 2.1 Å for Zr and 2.4 Å for Ti", "note": "The lattice lengths are the unstrained crystal's, and the bare levels the strained film's.", "hse06_gap_eV": 3.11, "r2scan_rvv10_gap_without_spin_orbit_coupling_eV": 2.58, "spin_orbit_coupling_included": true, "bare_ionisation_energy_eV": 5.49, "bare_electron_affinity_eV": 2.38}, "fit": "1 cell of Pb₂ZrTiO₆(100) on 1 of Si₃Ge(210), with [010] along [001], in 47.5 Å² and 128 atoms; the film is strained by +4.4% and −3.3% in the plane and −0.1% along its normal", "values": {"valence_offset_eV": null, "conduction_offset_eV": null, "work_of_separation_J_per_m2": 1.81, "shortest_distance_across_A": 1.68, "interface_dipole_eV": null, "alignment": null}, "standard_errors": {"valence_offset_eV": null, "conduction_offset_eV": null, "interface_dipole_eV": null}, "definitions": {"valence_offset_eV": "The film's valence edge less the substrate's.", "conduction_offset_eV": "The film's conduction edge less the substrate's.", "work_of_separation_J_per_m2": "The energy to part the interface into two relaxed slabs, with the film still strained.", "shortest_distance_across_A": "The shortest distance between an atom of the substrate and one of the film.", "interface_dipole_eV": "How far joining raises the film's levels against the substrate's, from where a common vacuum level puts them.", "standard_errors": "Rough allowances for tied endings, a field in a slab, charge in r²SCAN's bands or a semimetal's gap on the k-mesh. They aren't statistical, and leave out the method's own error."}, "search": ["the learned potential PET-MAD, with D3's dispersion, relaxed 32 placings, and has a work of separation of 1.98 J/m² for this one, against its own bare slabs", "Si₃Ge ends, before relaxing and in one cell of its face, in Si, SiGe at 0.9 Å, Si₂ at 1.7 Å, SiGe at 2.6 Å (the cut goes through a plane of Si₂, and leaves it partly filled, with Si)", "Pb₂ZrTiO₆ ends, before relaxing and in one cell of its face, in O₂, Pb₂ZrTiO₂ at 1.5 Å, O₄ at 2.9 Å (the cut goes through a plane of O₄, and leaves it partly filled, with O₂)", "Si₃Ge's indices are on its ordered cell's axes, and its (210) is the (310) face of its parent diamond structure", "Pb₂ZrTiO₆'s indices are on its ordered cell's axes, and its (100) is the (110) face of its parent perovskite", "the far face of Si₃Ge, away from the interface, is capped with hydrogen, which the count of atoms includes"], "other_endings": [], "bonding": "shortest distance across 1.68 Å (O–Si, the film's atom first); contacts within 1.17 times their covalent radii and 0.7 Å of both atoms' shortest: O–Si 6.3 per nm² at 1.68–1.71 Å, Pb–Si 2.1 per nm² at 2.72 Å, Pb–Ge 2.1 per nm² at 2.98 Å", "structure": {"cell_A": [[5.496, 0.0, 0.0], [0.0, 8.649, 0.0], [0.0, 0.0, 57.6]], "symbols": "Si Ge Si Si Si Ge Si Si Si Ge Si Si Si Ge Si Si Si Ge Si Si Si Ge Si Si Si Ge Si Si Si Ge Si Si Si Ge Si Si Si Ge Si Si Si Ge Si Si Si Ge Si Si Si Ge Si Si H H H H H H O O Pb Pb Zr Ti O O O O O O Pb Pb Zr Ti O O O O O O Pb Pb Zr Ti O O O O O O Pb Pb Zr Ti O O O O O O Pb Pb Zr Ti O O O O O O Pb Pb Zr Ti O O O O O O Pb Pb Zr Ti O O O O", "substrate_atoms": 58, "positions_from_the_learned_potential_A": [[2.99, 4.6, 7.9], [0.11, 1.83, 8.76], [1.39, 6.06, 8.8], [2.69, 7.75, 9.73], [4.09, 3.45, 9.63], [5.5, 5.16, 10.51], [1.4, 0.88, 10.52], [2.75, 2.6, 11.37], [4.1, 6.9, 11.4], [5.49, 0.0, 12.24], [1.41, 4.33, 12.25], [2.75, 6.05, 13.12], [4.08, 1.73, 13.11], [0.0, 3.46, 13.98], [1.4, 7.78, 13.98], [2.75, 0.86, 14.84], [4.09, 5.19, 14.84], [0.0, 6.92, 15.71], [1.4, 2.59, 15.71], [2.75, 4.32, 16.57], [4.09, 0.0, 16.57], [0.0, 1.73, 17.43], [1.4, 6.05, 17.43], [2.75, 7.78, 18.3], [4.09, 3.46, 18.3], [0.0, 5.19, 19.16], [1.4, 0.86, 19.16], [2.75, 2.59, 20.03], [4.09, 6.92, 20.03], [0.0, 0.0, 20.89], [1.4, 4.32, 20.89], [2.75, 6.05, 21.76], [4.09, 1.73, 21.76], [0.0, 3.46, 22.62], [1.4, 7.78, 22.62], [2.75, 0.86, 23.49], [4.09, 5.19, 23.49], [0.0, 6.92, 24.35], [1.4, 2.59, 24.35], [2.73, 4.34, 25.24], [4.09, 0.0, 25.18], [5.46, 1.75, 26.06], [1.36, 6.03, 26.17], [2.79, 7.78, 26.89], [4.07, 3.48, 26.98], [5.44, 5.17, 27.99], [1.43, 0.85, 27.68], [2.7, 2.52, 28.65], [4.1, 7.07, 28.71], [0.27, 8.63, 29.51], [1.5, 4.33, 29.71], [4.13, 1.54, 30.32], [4.03, 5.46, 7.27], [2.48, 3.71, 6.84], [4.93, 0.76, 7.92], [1.05, 2.55, 7.81], [0.54, 6.64, 7.72], [3.54, 8.23, 8.61], [2.79, 3.92, 50.48], [0.03, 8.28, 50.76], [1.89, 2.06, 49.6], [1.54, 6.59, 50.39], [4.44, 4.03, 49.43], [4.58, 8.56, 49.32], [5.14, 5.85, 49.55], [4.31, 1.77, 49.33], [0.13, 8.24, 47.87], [2.89, 7.91, 48.68], [3.48, 4.04, 47.75], [0.75, 3.57, 48.16], [4.74, 6.33, 46.58], [4.58, 2.08, 46.62], [1.92, 8.29, 46.81], [1.85, 4.11, 46.73], [2.14, 1.56, 46.86], [1.7, 5.92, 46.66], [3.23, 3.68, 45.33], [0.56, 3.67, 45.33], [0.48, 8.0, 45.24], [3.31, 8.0, 45.23], [1.89, 2.12, 43.86], [1.89, 6.46, 43.86], [4.64, 4.07, 43.86], [4.64, 8.4, 43.86], [4.64, 5.99, 43.86], [4.64, 1.54, 43.86], [0.48, 8.0, 42.49], [3.31, 8.0, 42.49], [3.22, 3.67, 42.4], [0.56, 3.67, 42.39], [4.64, 6.44, 41.02], [4.64, 2.14, 41.02], [1.89, 8.4, 41.02], [1.89, 4.08, 41.02], [1.89, 1.66, 41.02], [1.89, 5.87, 41.02], [3.23, 3.68, 39.65], [0.56, 3.67, 39.65], [0.48, 8.0, 39.55], [3.31, 8.0, 39.55], [1.89, 2.12, 38.18], [1.89, 6.46, 38.18], [4.64, 4.07, 38.18], [4.64, 8.4, 38.18], [4.64, 5.99, 38.18], [4.64, 1.54, 38.18], [0.48, 8.0, 36.81], [3.31, 8.0, 36.81], [3.29, 3.72, 36.64], [0.61, 3.7, 36.71], [4.53, 6.34, 35.67], [4.55, 2.13, 35.42], [1.84, 8.35, 35.27], [1.91, 4.13, 35.3], [2.05, 1.62, 35.33], [1.91, 5.91, 35.38], [3.29, 3.72, 33.88], [0.56, 3.67, 34.0], [0.57, 8.45, 33.64], [3.45, 7.94, 34.05], [1.97, 2.07, 32.6], [2.23, 6.77, 30.68], [4.84, 4.24, 32.51], [4.6, 7.94, 32.68], [4.73, 6.18, 32.25], [4.0, 2.88, 31.31], [3.7, 0.47, 31.55], [0.92, 3.81, 31.21]], "relaxed_positions_A": [[2.99, 4.6, 7.9], [0.11, 1.83, 8.76], [1.39, 6.06, 8.8], [2.69, 7.75, 9.73], [4.09, 3.45, 9.63], [5.5, 5.16, 10.51], [1.4, 0.88, 10.52], [2.75, 2.6, 11.37], [4.1, 6.9, 11.4], [5.49, 0.0, 12.24], [1.41, 4.33, 12.25], [2.75, 6.05, 13.12], [4.08, 1.73, 13.11], [0.0, 3.46, 13.98], [1.4, 7.78, 13.98], [2.75, 0.86, 14.84], [4.09, 5.19, 14.84], [0.0, 6.92, 15.71], [1.4, 2.59, 15.71], [2.75, 4.32, 16.57], [4.09, 0.0, 16.57], [0.0, 1.73, 17.43], [1.4, 6.05, 17.43], [2.75, 7.78, 18.3], [4.09, 3.46, 18.3], [0.0, 5.19, 19.16], [1.4, 0.86, 19.16], [2.75, 2.59, 20.03], [4.09, 6.92, 20.03], [0.0, 0.0, 20.89], [1.4, 4.32, 20.89], [2.75, 6.05, 21.76], [4.09, 1.73, 21.76], [0.0, 3.46, 22.62], [1.4, 7.78, 22.62], [2.75, 0.86, 23.49], [4.09, 5.19, 23.49], [0.0, 6.92, 24.35], [1.4, 2.59, 24.35], [2.73, 4.34, 25.23], [4.11, 0.01, 25.18], [5.46, 1.76, 26.06], [1.38, 6.05, 26.16], [2.81, 7.78, 26.91], [4.09, 3.5, 26.97], [5.45, 5.19, 27.98], [1.45, 0.86, 27.68], [2.71, 2.56, 28.63], [4.13, 7.08, 28.74], [0.34, 8.64, 29.56], [1.5, 4.36, 29.68], [4.16, 1.6, 30.29], [4.03, 5.46, 7.27], [2.48, 3.71, 6.84], [4.93, 0.76, 7.92], [1.05, 2.55, 7.81], [0.54, 6.64, 7.72], [3.54, 8.23, 8.61], [2.76, 3.89, 50.43], [-0.0, 8.25, 50.71], [1.86, 2.02, 49.55], [1.51, 6.56, 50.34], [4.41, 4.0, 49.37], [4.55, 8.53, 49.27], [5.11, 5.82, 49.49], [4.28, 1.74, 49.28], [0.1, 8.21, 47.82], [2.86, 7.88, 48.62], [3.44, 4.0, 47.7], [0.72, 3.54, 48.11], [4.71, 6.3, 46.53], [4.55, 2.05, 46.56], [1.89, 8.25, 46.75], [1.82, 4.08, 46.68], [2.11, 1.53, 46.81], [1.67, 5.88, 46.61], [3.2, 3.64, 45.28], [0.53, 3.64, 45.28], [0.45, 7.97, 45.18], [3.27, 7.97, 45.18], [1.86, 2.09, 43.81], [1.86, 6.43, 43.81], [4.61, 4.04, 43.81], [4.61, 8.37, 43.81], [4.61, 5.96, 43.81], [4.61, 1.51, 43.81], [0.45, 7.97, 42.44], [3.28, 7.97, 42.44], [3.19, 3.64, 42.34], [0.53, 3.64, 42.34], [4.61, 6.41, 40.97], [4.61, 2.1, 40.97], [1.86, 8.36, 40.97], [1.86, 4.04, 40.97], [1.86, 1.63, 40.97], [1.86, 5.83, 40.97], [3.2, 3.64, 39.6], [0.53, 3.64, 39.6], [0.45, 7.97, 39.5], [3.27, 7.97, 39.5], [1.86, 2.09, 38.13], [1.86, 6.43, 38.13], [4.61, 4.04, 38.13], [4.61, 8.37, 38.13], [4.61, 5.96, 38.13], [4.61, 1.51, 38.13], [0.45, 7.97, 36.76], [3.28, 7.97, 36.76], [3.25, 3.68, 36.64], [0.58, 3.65, 36.7], [4.45, 6.3, 35.56], [4.55, 2.09, 35.35], [1.79, 8.35, 35.21], [1.9, 4.06, 35.25], [2.0, 1.62, 35.35], [1.9, 5.84, 35.38], [3.27, 3.72, 33.89], [0.51, 3.61, 33.99], [0.48, 8.5, 33.63], [3.4, 7.92, 34.03], [1.9, 2.03, 32.44], [2.3, 6.71, 30.72], [4.83, 4.25, 32.49], [4.54, 7.93, 32.63], [4.94, 6.18, 32.37], [3.94, 2.96, 31.26], [3.72, 0.58, 31.57], [0.9, 3.81, 31.19]], "largest_force_eV_per_A": 0.041}, "notes_on_the_results": {"warnings": ["Si₃Ge's bare levels, and so the dipole, are those of its partly filled plane, and may be far from a real surface's. So may the line-up, where the crystals hardly bond.", "The slab of Pb₂ZrTiO₆ carries a field. The values are less sure for that.", "In the slab of Pb₂ZrTiO₆, the elements' potentials have shifted from the bulk's by amounts that differ by 0.33 eV, and their mean places its edges.", "Pb₂ZrTiO₆'s bare levels, and so the dipole, are those of its partly filled plane, and may be far from a real surface's. So may the line-up, where the crystals hardly bond.", "The joined cell has rearranged, moving an atom of O in Pb₂ZrTiO₆ by 2.0 Å, and another search could end elsewhere.", "The crystals have begun to react or mix, and the values include that. These atoms have lost at least half of their shortest bonds to their own crystal, and are bonded to the other: 1 Pb of Pb₂ZrTiO₆ (from O to Si) and 1 O of Pb₂ZrTiO₆ (from Ti to Si).", "Alone, the slab of Si₃Ge has rearranged, moving an atom of Si by 1.3 Å. Its bare levels are that slab's, and the work is measured against it.", "Alone, the slab of Pb₂ZrTiO₆ has rearranged, moving an atom of O by 2.8 Å. Its bare levels are that slab's, and the work is measured against it.", "The joined cell is the search's own, and wasn't started again from the lower bare film, so it may not be the lowest. A lower one would have a higher work, and could have another line-up and dipole.", "The comparison with measurements had each search's own bare slabs and joined cell, so it doesn't test a work that is found this way.", "The comparison with measurements had no search of the whole zone, and took every spin–orbit shift from r²SCAN, so it doesn't test how the edges of Pb₂ZrTiO₆ are found here."], "why_null": "Values of valence_offset_eV, conduction_offset_eV, interface_dipole_eV and alignment that aren't known to be sound are left out."}, "run_times": ["structure search with the learned potential PET-MAD and D3 (128 atoms): 439 s on 16 vCPUs (AMD EPYC).", "r²SCAN+rVV10 potentials and edges of a bulk crystal in our DFT code, 2 runs (4 to 10 atoms): 4 to 7 s each on 16 vCPUs (AMD EPYC).", "HSE06 band edges of a bulk crystal in our DFT code, 2 runs (4 to 10 atoms): 7 to 39 s each on 16 vCPUs (AMD EPYC, Intel Xeon).", "r²SCAN+rVV10 relaxation of a slab in our DFT code, 3 runs (58 to 128 atoms): 69 to 431 s each on 16 vCPUs (AMD EPYC, Intel Xeon).", "r²SCAN+rVV10 single point of a slab in our DFT code, 3 runs (58 to 128 atoms): 30 to 177 s each on 16 vCPUs (AMD EPYC).", "r²SCAN+rVV10 relaxation of the film that starts from the table's slab in our DFT code (70 atoms): 112 s on 16 vCPUs (Intel Xeon).", "r²SCAN+rVV10 single point of the film that starts from the table's slab in our DFT code (70 atoms): 141 s on 16 vCPUs (Intel Xeon).", "HSE06 band edges of Si₃Ge, at listed points and over the zone, in our DFT code (4 atoms): 11 s on 16 vCPUs (AMD EPYC).", "HSE06 band edges of Pb₂ZrTiO₆, at listed points and over the zone, in our DFT code (10 atoms): 21 s on 16 vCPUs (AMD EPYC).", "HSE06 band edges of Pb₂ZrTiO₆ over the zone, without and with spin–orbit coupling, each started from r²SCAN, in our DFT code (10 atoms): 351 s on 16 vCPUs (Intel Xeon)."]}